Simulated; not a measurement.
{"film": "amorphous Sn–Zn oxide (Sn:Zn = 2:1)", "defect": "an oxygen vacancy", "series": "Oxygen vacancies in amorphous Sn–Zn oxide (Sn:Zn = 2:1), from site to site", "method": "Plane-wave PAW DFT in our DFT code, at the one k-point (¼, ¼, ¼) and at the film's own fixed lattice. r²SCAN found the structures, with the middle of a smooth cutoff at 330 eV in the searches and then at 540 eV. HSE06, DD-PBE0 and HISS are single points at those structures, at 510 eV. DD-PBE0 has 1/ε∞ = 0.261 of exact exchange, by the film's calculated ε∞, and HISS is a double range-separated hybrid. An even number of electrons was relaxed without spin, and then tested for a lower magnetic state in r²SCAN, but in the hybrids only at saddles with a narrow gap. \"HSE06, relaxed\" is no single point, but has each structure converged again in HSE06. At each charge DFT relaxed starting structures about the site, and for a full shell that stayed there a learned potential proposed more. The lowest form at the site was taken, which needn't be the lowest in the cell. Where hops were searched, it then settled, step by step, into any lower minimum that it reaches with its electrons kept, either over less than 0.2 eV or, if that minimum is no hop away, by a way no higher than its lowest hop. Values are for the settled form unless they say otherwise. A vacancy lies at that O site of the perfect film which is left over when all O are matched to those by the least movement, so it can move while trapped electrons stay on some of the same metals. An ionised one often settles at another site, and its main level then includes that move. Annealing, which wasn't done, would let an ionised one find lower sites and the glass close up further about it, and so raise its levels. Where no other start held two electrons, some moved metals or an O by 1 to 3 Å to make room for them, and how fast such a form arises is unknown. A hop moves an O or H by over 1.5 Å to another site, or changes what an H is bonded to. It keeps any trapped electrons at every minimum and saddle on its way, and in r²SCAN has a barrier back of at least 0.15 eV. Its barrier is r²SCAN's highest saddle over the start, with no zero-point energy or correction for images. Where it has several, those within 0.1 eV of that one were tested too, and some lower ones, as where its prefactor is large. Its rate adds the waiting time over any of them that lengthens the wait by a quarter or more in some method. An untested one may still be the slowest. A rate is along that one way, and counts no time in any minimum but the start. A hop's end may fall further. A single hop may be undone, so these aren't the activation energies of diffusion. Climbing-image nudged elastic bands (NEBs) ran towards the likeliest neighbouring minima. A saddle was sought at each hump, and any that converged was relaxed down both sides, until saddles, or NEBs with no hump, joined the two ends, or a few rounds had run. The lowest hops found are given, with each sort of end in turn. Rates are from harmonic transition-state theory with quantum modes and no thermal expansion, times Skodje and Truhlar's tunnelling factor for a parabolic barrier. A prefactor is one saddle's rate divided by exp(−barrier/kT), so it includes the zero-point energy, which the barrier leaves out. Every method's rate has r²SCAN's prefactor, in which any other mode within 15 cm⁻¹ of zero counts as 15. The modes are the whole cell's, at the lower cutoff. Structures and charges are r²SCAN's. A metal counts as bonded to O and to H within 2.6 and 2.35 Å for Sn and 2.5 and 2.25 Å for Zn. A bond to O is broken or made if it passes that by 0.15 Å on both sides. Coordinates are in Å from the O, the vacant site, the H or the middle of two H.", "film's_making": "The film is modelled by 6 cubic and periodic cells of 152 atoms, with no surface and no hydrogen of their own. They're fully oxidised (Sn at +4, Zn at +2), so no cation dopes them, and they have no carriers. A learned potential cooled each from a melt, at 30 K/ps from 1,900 to 700 K, at no pressure. Its cations began mixed at random, and cells so small can't show whether they would separate. r²SCAN relaxed the cells to zero pressure, though a cube keeps a shear stress, mostly of 1 to 2 GPa, and aged them: it put a vacancy (neutral, and +2) or a proton at each O, or a hydride beside each metal atom, relaxed, undid that and relaxed again, and kept forms that were over 0.04 eV lower with no O–O or metal–metal bond. A wider search can still find lower ones. A sputtered or ALD film isn't made so, and its structure may differ.", "known_errors": "A random sample of defects was repeated, across some tens of amorphous oxides of In or Sn with various other cations. At the same structures, 55 r²SCAN barriers differed in VASP by 0.04 eV (root mean square; 5% of their mean). Against the RPA at the same structures, 227 barriers differed by 14% of their mean in r²SCAN, 8% in HSE06, 7% in DD-PBE0 and 18% in HISS (root mean squares). On average r²SCAN's were 7% lower, and HISS's 7% higher. The following tests are of the same methods in amorphous In–Ga–Zn oxides, and not in this film. At 34 sites r²SCAN's search was repeated with twice the effort and another seed. Of their 50 lowest barriers, 37 stayed within 0.05 eV. The rest moved by a median of 24%, and three several-fold, mostly as the defect began in another form. At the full cutoff and with opposite finite differences, 12 hops' r²SCAN prefactors moved by 0.08 of a decade (root mean square; 20%), but the harmonic approximation itself wasn't tested. Converged again in cells eight times as large, in r²SCAN at the lower cutoff, 61 barriers moved by 0.10 eV (root mean square; 12% of their mean), and most where the defect rearranges the film widely. Nine more had saddles whose filled level lay over r²SCAN's conduction edge or within 0.3 eV of it, and at least four of those ionised. Even with their electrons kept at the defect, the nine fell by 25% on average (17% in HSE06 at those structures), and two by over 75%. ", "lab_check": "Nothing that this method gives for defects in this film has been checked against measurements. Against six measured amorphous oxides with Sn or Mg, HSE06's gaps were on average 31% too narrow, and HISS's and DD-PBE0's 12 and 15% off (root mean squares). What follows is of the same method in oxides of In, Ga and Zn alone. We found no measured barrier or rate that is known to be this defect's, so these values are unchecked. Models of films' anneals and transistors' drift that were built on like calculations have missed their tests against measurements.", "cell": {"atoms": "Sn38 Zn19 O95", "side_Å": 12.38, "film's_density_g/cm³": 6.33}, "site": "cell 6, site 126 (Sn3Zn), an O that was chosen at random, apart from its cell's others", "charges": [{"charge": "+2", "start": {"vacant_O_site_in_the_perfect_film,_which_isn't_the_chosen_one": {"its_metals_(and_how_many_O_each_has)": "Sn at 2.00 Å (6 O), Sn at 2.01 Å (6 O), Zn at 2.46 Å (5 O)", "Bader_charge_e": -1.3, "electron's_potential_energy_over_the_mean_at_O_eV": 0.52}}, "search": "22 relaxations at neighbouring places, 48 NEBs and 46 saddles", "hops": [{"hop": "the vacancy moves", "saddles_on_the_way": 1, "film's_change": {"furthest_move": "O by 1.58 Å", "move_over_0.5_Å": "2 O", "bonds_broken": "2 Zn–O", "bonds_made": "2 Sn–O and 1 Zn–O"}, "saddle": {"its_unstable_mode_moves_most": "O", "moving_O's_metals": "Sn at 1.96 Å (6 O), Sn at 1.97 Å (6 O)", "atoms_within_3.5_Å_of_the_moving_O_xyz": "O 0.00 0.00 0.00; Sn -1.27 0.18 1.47; Sn 1.52 -0.03 -1.25; O 0.66 -1.81 -1.81; O -0.28 1.86 1.99; O -1.47 -1.89 1.35; Zn 0.37 -2.45 1.31; O -0.58 2.60 -1.56; O -2.70 1.59 0.19; O 3.14 0.14 -0.09; O 0.65 0.42 -3.08; O 2.06 2.11 -1.60; Sn -2.42 1.65 -1.79; O 2.25 -2.16 1.48", "imaginary_wavenumber_cm⁻¹": 102}, "end": {"metals_about_the_emptied_site": "Sn3Zn"}, "end_over_the_start_eV": {"r²SCAN": 0.03, "HSE06": 0.08, "DD-PBE0": 0.09, "HISS": 0.15}, "barrier_eV": {"r²SCAN": 0.2, "HSE06": 0.22, "DD-PBE0": 0.22, "HISS": 0.22, "HSE06, relaxed": 0.23}, "barrier's_range_across_methods": {"eV": 0.03, "percent_of_their_mean": 14}, "zero-point_change_eV": -0.02, "rates": {"100 °C": {"prefactor_THz": 6.5, "log10_of_the_rate_per_second": {"r²SCAN": 10.1, "HSE06": 9.9, "DD-PBE0": 9.8, "HISS": 9.8, "HSE06, relaxed": 9.7}, "range_in_decades": 0.4}, "250 °C": {"prefactor_THz": 6.3, "log10_of_the_rate_per_second": {"r²SCAN": 10.9, "HSE06": 10.7, "DD-PBE0": 10.7, "HISS": 10.6, "HSE06, relaxed": 10.6}, "range_in_decades": 0.3}, "400 °C": {"prefactor_THz": 6.2, "log10_of_the_rate_per_second": {"r²SCAN": 11.3, "HSE06": 11.2, "DD-PBE0": 11.2, "HISS": 11.1, "HSE06, relaxed": 11.1}, "range_in_decades": 0.2}}, "notes": ["At the end, relaxing in HSE06 led to another structure, with a move of 1.0 Å, so that has no value."]}, {"hop": "the vacancy moves", "saddles_on_the_way": 3, "at_the_highest": "a rearrangement on the way", "film's_change": {"furthest_move": "O by 3.01 Å", "move_over_0.5_Å": "11 O, 4 Zn and 3 Sn", "bonds_broken": "8 Sn–O and 8 Zn–O", "bonds_made": "9 Sn–O and 8 Zn–O"}, "saddle": {"its_unstable_mode_moves_most": "Sn", "moving_O's_metals": "Zn at 1.89 Å (4 O), Sn at 2.00 Å (6 O), Zn at 2.00 Å (5 O), Zn at 2.30 Å (6 O)", "atoms_within_3.5_Å_of_the_moving_O_xyz": "O 0.00 0.00 0.00; Zn -1.16 -0.85 -1.22; Sn 0.36 1.92 0.41; Zn 1.93 -0.52 -0.10; Zn -0.24 -1.62 1.62; O 2.24 1.40 -0.46; O -1.83 -2.07 0.26; O 1.76 -1.57 1.60; O -1.25 2.28 1.53; O 1.08 1.53 2.46; O -0.74 -0.40 3.16; O -1.01 2.97 -0.95; O 2.21 -2.25 -0.99; O -2.47 0.17 -2.22; O -3.24 0.61 0.56; O -0.78 -2.55 -2.21", "imaginary_wavenumber_cm⁻¹": 41}, "end": {"metals_about_the_emptied_site": "Sn2Zn"}, "end_over_the_start_eV": {"r²SCAN": -0.97, "HSE06": -0.83, "DD-PBE0": -0.84, "HISS": -0.84, "HSE06, relaxed": -0.87}, "barrier_eV": {"r²SCAN": 0.39, "HSE06": 0.43, "DD-PBE0": 0.43, "HISS": 0.48}, "barrier's_range_across_methods": {"eV": 0.09, "percent_of_their_mean": 21}, "zero-point_change_eV": -0.03, "other_saddles_that_slow_it": [{"over_r²SCAN's_highest_eV": {"r²SCAN": -0.07, "HSE06": 0.17, "DD-PBE0": 0.18, "HISS": 0.36}, "imaginary_wavenumber_cm⁻¹": 159, "zero-point_change_eV": -0.08, "prefactor_THz": {"100 °C": 150.0, "250 °C": 110.0, "400 °C": 91.0}}], "rates": {"100 °C": {"prefactor_THz": 22.0, "log10_of_the_rate_per_second": {"r²SCAN": 8.0, "HSE06": 6.1, "DD-PBE0": 5.9, "HISS": 2.8}, "range_in_decades": 5.2}, "250 °C": {"prefactor_THz": 20.0, "log10_of_the_rate_per_second": {"r²SCAN": 9.5, "HSE06": 8.2, "DD-PBE0": 8.1, "HISS": 5.9}, "range_in_decades": 3.6}, "400 °C": {"prefactor_THz": 20.0, "log10_of_the_rate_per_second": {"r²SCAN": 10.3, "HSE06": 9.4, "DD-PBE0": 9.3, "HISS": 7.7}, "range_in_decades": 2.7}}, "notes": ["At the saddle, a run in relaxed HSE06 failed.", "Its rates count the other saddle given too, while the barrier and the prefactor beside them are those of r²SCAN's highest alone. A height over it is from single points at both saddles, as the search left them, with spin tested only at a narrow gap."]}, {"hop": "the vacancy moves", "saddles_on_the_way": 4, "film's_change": {"furthest_move": "O by 2.92 Å", "move_over_0.5_Å": "7 O and 1 Zn", "bonds_broken": "3 Sn–O and 6 Zn–O", "bonds_made": "3 Sn–O and 6 Zn–O"}, "saddle": {"its_unstable_mode_moves_most": "O", "moving_O's_metals": "Zn at 1.79 Å (4 O), Sn at 1.92 Å (5 O)", "atoms_within_3.5_Å_of_the_moving_O_xyz": "O 0.00 0.00 0.00; Zn 1.07 -1.22 0.78; Sn -1.06 1.41 0.74; O -1.99 1.14 -1.06; Zn -2.25 -0.96 -0.99; O 0.75 -0.51 -2.53; O 0.77 -2.66 -0.68; O -0.41 1.10 2.78; Sn 1.84 1.14 -2.14; O 0.03 3.03 1.04; O 2.94 -1.17 1.07; Zn -1.42 -2.33 2.14; O 0.82 -2.60 2.15", "imaginary_wavenumber_cm⁻¹": 196}, "end": {"metals_about_the_emptied_site": "Sn2Zn"}, "end_over_the_start_eV": {"r²SCAN": 0.17, "HSE06": 0.32, "DD-PBE0": 0.33, "HISS": 0.5}, "barrier_eV": {"r²SCAN": 2.06, "HSE06": 2.21, "DD-PBE0": 2.23, "HISS": 2.45, "HSE06, relaxed": 2.21}, "barrier's_range_across_methods": {"eV": 0.39, "percent_of_their_mean": 18}, "zero-point_change_eV": -0.06, "rates": {"100 °C": {"prefactor_THz": 180.0, "log10_of_the_rate_per_second": {"r²SCAN": -13.6, "HSE06": -15.6, "DD-PBE0": -15.9, "HISS": -18.9, "HSE06, relaxed": -15.6}, "range_in_decades": 5.3}, "250 °C": {"prefactor_THz": 160.0, "log10_of_the_rate_per_second": {"r²SCAN": -5.6, "HSE06": -7.1, "DD-PBE0": -7.3, "HISS": -9.4, "HSE06, relaxed": -7.1}, "range_in_decades": 3.8}, "400 °C": {"prefactor_THz": 150.0, "log10_of_the_rate_per_second": {"r²SCAN": -1.2, "HSE06": -2.4, "DD-PBE0": -2.5, "HISS": -4.2, "HSE06, relaxed": -2.3}, "range_in_decades": 3.0}}, "notes": ["At the end, relaxing in HSE06 led to another structure, with a move of 0.7 Å, so that has no value."]}]}, {"charge": "0", "start": {"vacant_O_site_in_the_perfect_film": {"its_metals_(and_how_many_O_each_has)": "Zn at 2.05 Å (5 O), Sn at 2.08 Å (6 O), Sn at 2.14 Å (6 O), Sn at 2.45 Å (6 O)", "Bader_charge_e": -1.29, "electron's_potential_energy_over_the_mean_at_O_eV": -0.08}, "trapped_electrons": {"of_the_highest_filled_level": "Sn with 5 O has 26% (and gains 0.83 e)"}}, "search": "14 relaxations at neighbouring places, 15 NEBs and 20 saddles", "ionising": "It can give electrons to the conduction band. In r²SCAN the lowest such way found has its top 0.05 eV over the start. That is only an upper bound, and has no rate, since the band lies well over its true edge at this k-point. That way is lower than any hop that was found at this charge, so in r²SCAN it would probably ionise first.", "hops": [{"hop": "the vacancy moves", "saddles_on_the_way": 3, "film's_change": {"furthest_move": "O by 3.88 Å", "move_over_0.5_Å": "4 O and 2 Zn", "bonds_broken": "4 Sn–O and 3 Zn–O", "bonds_made": "3 Sn–O and 4 Zn–O"}, "saddle": {"its_unstable_mode_moves_most": "O", "moving_O's_metals": "Sn at 1.89 Å (5 O)", "atoms_within_3.5_Å_of_the_moving_O_xyz": "O 0.00 0.00 0.00; Sn 0.61 -1.57 -0.86; O -1.87 1.40 -0.94; Sn -0.24 1.16 -2.32; O -0.37 -0.83 -2.62; O 2.38 -1.47 0.25; O 1.20 2.18 1.37; O -1.50 0.51 2.37; Sn -0.79 2.36 1.85; Sn 1.98 2.42 -0.56; O -2.89 -1.40 0.02; Sn -2.42 -1.22 1.95; O -0.62 -3.10 -1.23", "imaginary_wavenumber_cm⁻¹": 190}, "end": {"trapped_electrons": {"of_the_highest_filled_level": "Sn with 4 O has 19% (and gains 0.71 e), Sn with 5 O has 13% (and gains 0.46 e)", "closest_of_those_metals": "Sn–Sn at 3.11 Å, against 3.62 in the perfect film"}, "metals_about_the_emptied_site": "Sn3"}, "end_over_the_start_eV": {"r²SCAN": -0.07, "HSE06": -0.05, "DD-PBE0": -0.07, "HISS": -0.03, "HSE06, relaxed": -0.06}, "barrier_eV": {"r²SCAN": 3.05, "HSE06": 3.24, "DD-PBE0": 3.27, "HISS": 3.67}, "barrier's_range_across_methods": {"eV": 0.61, "percent_of_their_mean": 19}, "zero-point_change_eV": -0.08, "rates": {"100 °C": {"prefactor_THz": 6300.0, "log10_of_the_rate_per_second": {"HSE06": -27.9, "DD-PBE0": -28.3, "HISS": -33.7}, "range_in_decades": 5.8}, "250 °C": {"prefactor_THz": 5000.0, "log10_of_the_rate_per_second": {"HSE06": -15.5, "DD-PBE0": -15.8, "HISS": -19.6}, "range_in_decades": 4.1}, "400 °C": {"prefactor_THz": 4500.0, "log10_of_the_rate_per_second": {"HSE06": -8.6, "DD-PBE0": -8.8, "HISS": -11.8}, "range_in_decades": 3.2}}, "notes": ["At the saddle, in r²SCAN, the highest filled level lies over the conduction edge or within 0.3 eV of it, so in a larger cell the band may take its electrons.", "At the saddle, a run in relaxed HSE06 failed.", "Its prefactor is unusually large, as the modes are much softer at the saddle. The harmonic rate may be too high, or another of its saddles may limit it."]}], "notes": ["The search went on past any minimum in which its electrons stayed on the same two metals, or in the same lone pair of a Sn, Sb or Ge, and counted that as its own site.", "At the start, in r²SCAN, the highest filled level lies over the conduction edge or within 0.3 eV of it, so in a larger cell the band may take its electrons."]}], "note_on_the_runs": "A run of rough relaxations has up to four, with the time of all and the steps of the longest.", "run_times": ["rough r²SCAN relaxations of a search, in our DFT code, 12 runs (151 atoms): 134 to 696 s each on 4 vCPUs (AMD EPYC, AMD EPYC 9755, Intel Xeon).", "rough r²SCAN bands, with their saddles and descents, in our DFT code, 63 runs (151 atoms): 125 to 4,194 s each on 4 vCPUs (AMD EPYC, AMD EPYC 9755, Intel Xeon).", "r²SCAN saddle search and single point, in our DFT code, 5 runs (151 atoms): 171 to 392 s each on 8 vCPUs (AMD EPYC, Intel Xeon).", "single points in HSE06, DD-PBE0, HISS, with the search for lower states, in our DFT code, 8 runs (151 atoms): 34 to 86 s each on one H100.", "HSE06 saddle search and single point, in our DFT code, 2 runs (151 atoms): 25 to 26 s each on one H100.", "r²SCAN relaxation and single point, in our DFT code, 4 runs (151 atoms): 129 to 298 s each on 8 vCPUs (AMD EPYC, Intel Xeon).", "HSE06 relaxation and single point, in our DFT code, 4 runs (151 atoms): 20 to 26 s each on one H100.", "the whole cell's rough r²SCAN force constants, by finite differences, in our DFT code, 7 runs (151 atoms): 131 to 163 s each on one H100.", "single points in r²SCAN, HSE06, DD-PBE0, HISS, with the search for lower states, in our DFT code, 2 runs (151 atoms): 36 to 53 s each on one H100."]}